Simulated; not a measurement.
{"formula": "MgTaNi2", "space_group": "P4/mmm", "property": "orbital make-up of the electronic states", "method": {"name": "r²SCAN, with Löwdin's projections of the states", "program": "our DFT code", "known_error": "In our tests on 61 crystals, our DFT code and VASP agreed within 0.05 eV on a centre and 1 point on a share nine times in ten, but another choice of orbitals often changes a share by 10 to 60% of itself, and typically moves a centre by 0.1 eV, or by 0.3 for an early metal's d and 0.7 for a metal's p."}, "notes": ["Our DFT code projects the states on free atoms' orbitals, made orthogonal by Löwdin's method, and our own script averages over energy, so counts and shares are approximate.", "A shell's centre is the mean energy of the middle 80% of its filled states, over all its element's atoms, and its marks are the means around their 10% and 90% points. Its count includes its share of the bonds, so a formally empty shell has one too.", "Energies are from the Fermi level, and states are counted down to −12 eV, or −17 for Ta 5d. A shell may have gaps between its marks, so its centre is a mean and needn't be a level. Weight in a distant band can pull a mark far out, and the centre too.", "Densities of states are of both spins, and are converged to about 5%, except beside narrow peaks and in dips. Those at the Fermi level are averaged over about 0.1 eV, so beside a steep edge they take in its tail.", "The rest of the states lies in shells that aren't named, such as most elements' outer s, or in no orbital, as between the atoms. Most metals' empty p shells aren't projected on, so their neighbours' counts and shares take in part of that weight.", "These states are calculated without spin–orbit coupling, which would split Ta 5d."], "structure": {"cell": {"a": 2.828, "c": 6.95}, "sites": [["Ta", "1a", 0, 0, 0], ["Ni", "2h", 0.5, 0.5, 0.2491], ["Mg", "1b", 0, 0, 0.5]], "relaxed_in": "r²SCAN", "starting_structure": "a guess, made by putting other elements into a known structure and scaling its cell"}, "values": {"filled_shells": {"Ta 5d": {"electrons_per_atom": 4.2, "centre_eV": -2.72, "lower_mark_eV": -4.8, "upper_mark_eV": -0.4}, "Ni 3d": {"electrons_per_atom": 8.9, "centre_eV": -2.15, "lower_mark_eV": -3.4, "upper_mark_eV": -1.1}}, "states_at_the_fermi_level_per_eV_per_atom": 0.65, "mean_states_per_eV_per_atom_in_ranges_from_the_fermi_level": {"−1.5 to 0 eV": 0.84, "−0.3 to 0 eV": 0.78, "0 to 0.3 eV": 0.67, "0 to 1.5 eV": 0.57}, "shares_at_the_fermi_level_percent": {"Ni 3d": 44, "Ta 5d": 38, "the rest": 18}, "states_at_the_fermi_level_per_eV_per_atom_of_its_element": {"Ta 5d": 1.0, "Ni 3d": 0.58}}, "ground_state": {"method": "r²SCAN", "program": "our DFT code", "energy_above_hull_meV_per_atom": 105, "magnetic_order": "none"}, "notes_on_the_results": {"notes": ["Within 1.5 eV of the Fermi level the density of states, per eV and atom and averaged over about 0.1 eV, is highest (1.89) at the lower end of that range. Within 1.5 eV of the Fermi level it is lowest (0.39) at the upper end of that range."]}, "run_times": {"this_property": ["Our DFT code, r²SCAN single point with density of states (4 atoms, 845 k-points, 5,290-point k-mesh for the density of states): 21 s on 4 vCPUs (AMD EPYC)."]}}